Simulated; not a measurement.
{"formula": "Ba4ZrSe6", "space_group": "R-3c", "property": "Bader charges", "method": {"name": "r²SCAN+rVV10, with Bader's analysis of the density", "program": "our DFT code", "known_error": "In our tests on over 100 crystals, our DFT code's and VASP's mean charges of an element differed by 0.01 e in the median, and by about 0.3 e at most, in perchlorates, where our DFT code's match a calculation with all the electrons."}, "notes": ["Sites are numbered by element in the order of the structure's list, and are given only where an element's atoms differ by 0.05 e or more.", "A Bader charge is not an oxidation state: in a salt it's usually smaller, and in an alloy it also counts how the atoms share the space.", "Our own script averages the atoms' charges, and gives any maximum of the density on a bond between two like atoms of a non-metal or metalloid to those atoms.", "The remaining notes are on the crystal's structure and ground state.", "The gap in r²SCAN+rVV10 is typically 20 to 30% too narrow, by our tests."], "structure": {"cell": {"a": 12.453, "c": 15.517}, "sites": [["Ba", "6a", 0, 0, 0.25], ["Ba", "18e", 0.3748, 0, 0.25], ["Zr", "6b", 0, 0, 0], ["Se", "36f", 0.0282, 0.1907, 0.3985]], "relaxed_in": "r²SCAN+rVV10", "starting_structure": "a guess, made by putting other elements into another crystal's structure, and relaxing or resizing it with learned potentials"}, "values": {"mean_charges_e": {"Ba": 1.45, "Zr": 2.05, "Se": -1.31}, "charges_of_unlike_sites_e": {"Ba1": 1.4, "Ba2": 1.46}, "mean_basin_volumes_Å3": {"Ba": 28.0, "Zr": 13.5, "Se": 37.0}}, "ground_state": {"method": "r²SCAN+rVV10", "program": "our DFT code", "energy_above_hull_meV_per_atom": 0, "magnetic_order": "none"}, "run_times": {"this_property": ["Our DFT code, r²SCAN+rVV10 single point with Bader charges (22 atoms, 54 k-points): 21 s on 16 vCPUs (AMD EPYC)."]}}